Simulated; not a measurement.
{"reaction": "Mo(CH2CHCH2)Cp(CO)2 + Si2Cl6 → Mo(SiCl3)Cp(CO)2 + SiCl3CH2CHCH2", "what": "Silylation in the gas: CH2CHCH2 on Mo changes places with SiCl3 on the Si of Si2Cl6.", "abbreviations": {"Cp": "cyclopentadienyl, C5H5", "CH2CHCH2": "allyl"}, "about": "One reaction of two uncharged molecules in the gas. The first is a precursor for atomic layer or chemical vapour deposition, a fragment of one or the product of its earlier exchanges, and the other a co-reactant, etchant, by-product or radical that it may meet. Such reactions run where doses overlap, and are only analogues of those on a surface. The reaction was listed by rule, so the same pair may react faster in another way, and its molecules may never have been made. Each is taken as a monomer, though some, such as BH3 and many of Al's, dimerise. Formulas show which atoms are joined, and no multiple bonds.", "method": {"program": "PySCF 2.15.1, in Gaussian basis sets with density fitting. Elements beyond Kr have scalar-relativistic core potentials, and lighter ones no relativity.", "search": "The learned potential OrbMol-v2 searched each molecule's shapes, conformers and spins. It sought the path from random guesses with the bonds half made, and by drawing the free molecules together, and followed each saddle down on both sides. Isomers of one complex are taken to interconvert freely.", "structures": "The lowest few forms of each molecule and the lowest path's saddles were relaxed in ωB97X-D3(BJ), in def2-TZVP with def2-SVP on C and H. So were that path's intermediates, and the reactants' complex and the deepest one where the potential binds them by over 34 kJ/mol, in one whole spin. That functional also gave the harmonic vibrations (by finite differences), the dipoles, the Mayer bond orders and the Hirshfeld charges, whose free atoms are spherical, spin-restricted Hartree–Fock ones.", "energies": "Single points on those structures in def2-TZVPD, with no counterpoise correction. ωB97M-V is the main method, and each molecule has the spin that is lowest in it. Open shells are unrestricted, and so is a singlet saddle, pair's complex or molecule with a partly filled d shell, where ωB97X-D3(BJ) finds that lower. Those states were tested for stability only in that functional, from which the others start. The d⁰ molecules of Cr, Ru and Os were tested too, unless a doubt says otherwise, but are taken as open shells only where all four functionals prefer that by 8 kJ/mol or more, since exact exchange favours it. Other singlet molecules are restricted and untested. r²SCAN has no exact exchange, and usually puts barriers too low. Spin–orbit coupling is left out, but for the levels of free O, OH and halogen atoms, which are from separate first-order PBE0 runs in our DFT code.", "thermal_terms": "Ideal gases at 1 bar, of rigid rotors with unscaled harmonic vibrations, each in one conformer. The entropy of modes under about 100 cm⁻¹ is damped by Grimme's formula. All the methods share these terms.", "rates": "Transition-state theory from the free reactants over each saddle, with Eckart's tunnelling. That is in series with their meeting, as hard spheres 5 Å across, and with the products' parting, by detailed balance with such a meeting (or for a single product, with its falling apart at kT/h). They're forward rates, in the limit of high pressure, with any complex in a steady state. An error of 10 kJ/mol changes one eightfold at 300 °C. The shared entropies' error can be tenfold too, and isn't in the spread."}, "known_errors": ["Against measurements on small molecules, ωB97M-V missed three of our five marks. Its reaction enthalpies are off by 7 kJ/mol on average (8%) in 27 cases with no transition metal, which passed, and by 20 (24%) in 14 with one, which missed. Its 16 rates of abstraction are off threefold on average, which passed. Its 12 other rates are off twentyfold, and their changes between like cases by 106%, which missed. The worst are its only two of transition metals: Ti(NMe2)4 with NH3 is ten million times too slow, for no known reason, and Fe(CO)4 with H2, which changes spin, 20,000 times too fast. Its 20 activation energies are off by 7 kJ/mol (42%), which missed. In that order CCSD(T), which lacks that Ti case, is off by 6%, 16%, elevenfold, eightfold and 21%. Four more cases have no calculated rate. Nearly all the rates are of silanes and germanes, and none is of Mo, W, Ru, Rh or Ir, nor of an exchange between centres, a silylation, an addition to an oxo or a transfer of O.", "In 47 random cases with a rate, most of them small, a separate search from other random starts gave one over ten times higher in 1 (2%), by 300,000 times, and over ten times lower in 2.", "DFT refines only the potential's lowest saddle for a stage, unless that fails. "], "molecules": {"Mo(CH2CHCH2)Cp(CO)2": {"spin": "singlet", "reacting_bonds": ["Mo–C 2.20 Å, order 0.59; summed over that group's 3 donor atoms, 1.98"], "charges_e": ["Mo +0.38"], "dipole_D": 3.95, "symmetry_number": 1}, "Si2Cl6": {"spin": "singlet", "reacting_bonds": ["Si–Si 2.31 Å, order 0.90"], "charges_e": ["Si +0.24"], "dipole_D": 0.0, "symmetry_number": 6}, "Mo(SiCl3)Cp(CO)2": {"spin": "singlet", "reacting_bonds": ["Mo–Si 2.36 Å, order 0.98"], "charges_e": ["Mo +0.26"], "dipole_D": 4.23, "symmetry_number": 1}, "SiCl3CH2CHCH2": {"spin": "singlet", "reacting_bonds": ["Si–C 1.85 Å, order 1.10"], "charges_e": ["Si +0.36"], "dipole_D": 1.86, "symmetry_number": 1}}, "reaction_enthalpy_at_298_K_kJ_mol": {"ωB97M-V": -2.4, "PW6B95-D3(BJ)": 6.9, "PBE0-D3(BJ)": 15.7, "r²SCAN-D4": 19.9, "range": "22.3 kJ/mol, 199% of their mean size", "signs": "differ"}, "of_which_zero_point_kJ_mol": -2.6, "reaction_entropy_at_298_K_J_mol_K": 34.3, "ωB97M-V_reaction_free_energy_at_1_bar_kJ_mol": {"100 °C": -15.0, "200 °C": -18.3, "300 °C": -21.6, "400 °C": -24.8}, "paths": [{"whole_spin": "singlet", "tries": 208, "path": "The lowest that one search found. A lower one may exist.", "another_search": "Those tries were in two searches, and the other's path is 9.6 powers of ten slower at 300 °C in ωB97M-V.", "stages": [{"imaginary_mode_cm-1": "76i", "enthalpy_over_the_free_reactants_at_298_K_kJ_mol": {"ωB97M-V": 158.3, "PW6B95-D3(BJ)": 165.5, "PBE0-D3(BJ)": 170.5, "r²SCAN-D4": 188.0, "range": "29.7 kJ/mol, 17% of their mean size", "signs": "agree"}, "of_which_zero_point_kJ_mol": -0.5, "entropy_at_298_K_J_mol_K": -198.1, "parting": ["Mo–C 2.18 Å, order 0.69; summed over that group's 3 donor atoms, 1.57", "Si–Si 3.28 Å, order 0.24"], "forming": ["Mo–Si 4.21 Å, order 0.00", "Si–C 1.88 Å, order 0.97"], "other_bonds_between_the_two": ["H–Si 2.63 Å, order 0.15"], "charge_on_the_first_reactants_atoms_e": 0.57, "structure_Å": "Mo 0.00 0.00 0.00; C -1.43 1.95 0.31; H -1.85 0.87 0.29; H -1.62 2.39 -0.68; C -0.01 2.05 0.74; H 0.22 2.14 1.81; C 0.98 2.15 -0.23; H 2.03 2.23 0.08; H 0.73 2.55 -1.22; C -0.40 -0.95 2.13; H -1.17 -0.59 2.82; C 0.96 -0.55 2.08; H 1.43 0.17 2.74; C 1.59 -1.26 1.02; H 2.65 -1.21 0.76; C 0.61 -2.12 0.43; H 0.79 -2.83 -0.38; C -0.63 -1.93 1.12; H -1.58 -2.42 0.92; C -1.19 -0.48 -1.57; O -1.79 -0.75 -2.50; C 1.22 0.10 -1.53; O 1.97 0.11 -2.40; Cl -3.66 -1.50 2.99; Si -4.01 -0.27 1.26; Cl -6.08 0.01 1.43; Cl -3.96 -1.82 -0.24; Si -2.65 2.71 1.53; Cl -4.49 3.10 0.81; Cl -2.49 1.95 3.40; Cl -1.81 4.59 1.73"}], "lowest_complexes_found": [{"what": "the products' complex", "enthalpy_over_the_free_reactants_at_298_K_kJ_mol": {"ωB97M-V": -104.7, "PW6B95-D3(BJ)": -91.3, "PBE0-D3(BJ)": -96.6, "r²SCAN-D4": -88.3, "range": "16.4 kJ/mol, 17% of their mean size", "signs": "agree"}, "entropy_at_298_K_J_mol_K": -193.1, "parting": ["Mo–C 2.30 Å, order 0.75; summed over that group's 3 donor atoms, 1.32", "Si–Si 6.58 Å, order 0.00"], "forming": ["Mo–Si 2.48 Å, order 0.90", "Si–C 1.85 Å, order 1.10"], "other_bonds_between_the_two": ["C–Si 2.59 Å, order 0.12"], "charge_on_the_first_reactants_atoms_e": 0.16}, {"what": "an intermediate that of the reacting bonds has only the old Mo–C and the new Mo–Si, off the path that was found", "enthalpy_over_the_free_reactants_at_298_K_kJ_mol": {"ωB97M-V": 54.3, "PW6B95-D3(BJ)": 60.5, "PBE0-D3(BJ)": 76.1, "r²SCAN-D4": 96.6, "range": "42.3 kJ/mol, 59% of their mean size", "signs": "agree"}, "entropy_at_298_K_J_mol_K": -192.1, "parting": ["Mo–C 2.32 Å, order 0.88; summed over that group's 3 donor atoms, 0.97", "Si–Si 3.64 Å, order 0.00"], "forming": ["Mo–Si 2.51 Å, order 0.89", "Si–C 3.04 Å, order 0.00"], "other_bonds_between_the_two": ["Mo–Si 2.55 Å, order 0.75", "C–Si 2.82 Å, order 0.15"], "charge_on_the_first_reactants_atoms_e": 0.37}]}], "rates": {"°C": [100, 200, 300, 400], "log10_rate_constant_cm3_per_molecule_and_s": {"ωB97M-V": [-39.0, -34.2, -31.1, -28.9], "PW6B95-D3(BJ)": [-40.0, -35.0, -31.8, -29.4], "PBE0-D3(BJ)": [-40.7, -35.6, -32.2, -29.8], "r²SCAN-D4": [-43.2, -37.5, -33.8, -31.2], "range": [4.2, 3.3, 2.7, 2.3]}, "ωB97M-V_log10_chance_per_collision": [-29.3, -24.6, -21.5, -19.3], "ωB97M-V_limited_at_300_°C_by": "a saddle", "ωB97M-V_tunnelling_factor_at_the_highest_saddle": [1.0, 1.0, 1.0, 1.0]}, "notes_on_the_results": {"doubts": ["In the product an atom bridges the metal and a Si (Si–Cl 2.15 Å, order 0.83), which its formula doesn't show."]}, "run_times": ["search over shapes, conformers and spins, with the learned potential OrbMol-v2, 4 runs (8 to 23 atoms): 23 to 249 s each on 4 vCPUs (AMD EPYC, Intel Xeon).", "ωB97X-D3(BJ) relaxations and vibrations, and single points in four functionals, in PySCF, 3 runs (8 to 23 atoms): 479 to 2,942 s each on 8 vCPUs (AMD EPYC, Intel Xeon).", "ωB97X-D3(BJ) relaxations and vibrations, and single points in four functionals, in PySCF (19 atoms): 12,441 s on 16 vCPUs (AMD EPYC).", "search for a reaction's path, with the learned potential OrbMol-v2, 2 runs (31 atoms): 1,863 to 3,897 s each on 16 vCPUs (AMD EPYC).", "ωB97X-D3(BJ) saddle search and vibrations, and single points in four functionals, in PySCF, 3 runs (31 atoms): 10,159 to 51,368 s each on 32 vCPUs (AMD EPYC, Intel Xeon).", "ωB97X-D3(BJ) relaxation of a complex, its vibrations, and single points in four functionals, in PySCF, 3 runs (31 atoms): 17,621 to 18,856 s each on 32 vCPUs (AMD EPYC)."]}